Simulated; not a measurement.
{"formula": "Ti3In5", "space_group": "P2_1/m", "property": "Bader charges", "method": {"name": "r²SCAN, with Bader's analysis of the density", "program": "our DFT code", "known_error": "In our tests on over 100 crystals, our DFT code's and VASP's mean charges of an element differed by 0.01 e in the median, and by about 0.3 e at most, in perchlorates, where our DFT code's match a calculation with all the electrons."}, "notes": ["Sites are numbered by element in the order of the structure's list, and are given only where an element's atoms differ by 0.05 e or more.", "A Bader charge is not an oxidation state: in a salt it's usually smaller, and in an alloy it also counts how the atoms share the space.", "Our own script averages the atoms' charges, and gives any maximum of the density on a bond between two like atoms of a non-metal or metalloid to those atoms.", "Electrons between the atoms, as in an electride, count as an atom's unless the density has a maximum there."], "caution": "The crystal's structure or ground state is in some doubt; see the notes after the results.", "values": {"mean_charges_e": {"Ti": 0.93, "In": -0.56}, "charges_of_unlike_sites_e": {"Ti1": 0.88, "Ti2": 0.95, "In1": -0.81, "In2": -0.42, "In3": -0.38, "In4": -0.59}, "mean_basin_volumes_Å3": {"Ti": 14.1, "In": 24.1}}, "structure": {"cell": {"a": 5.821, "b": 9.466, "c": 6.059, "beta": 102.28}, "sites": [["Ti", "2e", 0.0345, 0.25, 0.166], ["Ti", "4f", 0.2378, 0.5218, 0.6684], ["In", "2e", 0.0068, 0.25, 0.6307], ["In", "2e", 0.4697, 0.25, 0.5091], ["In", "2e", 0.4964, 0.25, 0.0172], ["In", "4f", 0.229, 0.5281, 0.1705]], "relaxed_in": "r²SCAN", "starting_structure": "a guess, made by putting other elements into a known structure and scaling its cell"}, "ground_state": {"method": "r²SCAN", "program": "our DFT code", "energy_above_hull_meV_per_atom": 170, "magnetic_order": "antiferromagnetic"}, "notes_on_the_results": {"notes": ["The remaining notes are on the crystal's structure and ground state.", "The crystal's relaxation began in space group Cmcm with 16 atoms in the primitive cell, and didn't keep that symmetry.", "Another structure of this formula, one built by analogy with a form of Ti₃Al₅, in space group Pmmm, lies 98 meV per atom below the crystal.", "Only some starts reach its moments, and DFT often gives such a metal moments that the real one lacks, so this one's may not be real.", "The pattern of the opposed spins is in doubt, since the order that was lowest in rougher runs seems to lack a change of structure by which the ground state gained."]}, "run_times": {"this_property": ["Our DFT code, r²SCAN single point with Bader charges (32 atoms, 180 k-points, spin-polarised): 5.6 min on 16 vCPUs (Intel Xeon)."]}}